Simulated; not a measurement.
{"film": "amorphous In–Sn–Zn oxide (In:Sn:Zn = 3:1:2)", "defect": "one H in an oxygen vacancy", "series": "Single H atoms in oxygen vacancies in amorphous In–Sn–Zn oxide (In:Sn:Zn = 3:1:2), from site to site", "method": "Plane-wave PAW DFT in our DFT code, at the one k-point (¼, ¼, ¼) and at the film's own fixed lattice. r²SCAN found the structures, with the middle of a smooth cutoff at 330 eV in the searches and then at 540 eV. HSE06, DD-PBE0 and HISS are single points at those structures, at 510 eV. DD-PBE0 has 1/ε∞ = 0.251 of exact exchange, by the film's calculated ε∞, and HISS is a double range-separated hybrid. An even number of electrons was relaxed without spin, and then tested for a lower magnetic state in r²SCAN, but in the hybrids only at saddles with a narrow gap. \"HSE06, relaxed\" is no single point, but has each structure converged again in HSE06. At each charge DFT relaxed starting structures about the site, and for a full shell that stayed there a learned potential proposed more. The lowest form at the site was taken, which needn't be the lowest in the cell. Where hops were searched, it then settled, step by step, into any lower minimum that it reaches with its electrons kept, either over less than 0.2 eV or, if that minimum is no hop away, by a way no higher than its lowest hop. Values are for the settled form unless they say otherwise. Only forms with the H on metal were searched, and a hydroxyl beside trapped electrons may lie lower, as one did by 1.1 eV in r²SCAN in a cell of amorphous SnO₂. Further electrons count as the defect's if a metal within 4.2 Å of the H has a good share of them, so their trap may be a new bond beside it. Some starts at −1 moved metals, an O or the H by 1 to 3 Å to make room for one, and how fast such a form arises is unknown. The learned potential followed up only the first round of those starts, and only where that gave a new or lower form. A hop moves an O or H by over 1.5 Å to another site, or changes what an H is bonded to. It keeps any trapped electrons at every minimum and saddle on its way, and in r²SCAN has a barrier back of at least 0.15 eV. Its barrier is r²SCAN's highest saddle over the start, with no zero-point energy or correction for images. Where it has several, those within 0.1 eV of that one were tested too, and some lower ones, as where its prefactor is large. Its rate adds the waiting time over any of them that lengthens the wait by a quarter or more in some method. An untested one may still be the slowest. A rate is along that one way, and counts no time in any minimum but the start. A hop's end may fall further. A single hop may be undone, so these aren't the activation energies of diffusion. Climbing-image nudged elastic bands (NEBs) ran towards the likeliest neighbouring minima. A saddle was sought at each hump, and any that converged was relaxed down both sides, until saddles, or NEBs with no hump, joined the two ends, or a few rounds had run. The lowest hops found are given, with each sort of end in turn. Rates are from harmonic transition-state theory with quantum modes and no thermal expansion, times Skodje and Truhlar's tunnelling factor for a parabolic barrier. A prefactor is one saddle's rate divided by exp(−barrier/kT), so it includes the zero-point energy, which the barrier leaves out. Every method's rate has r²SCAN's prefactor, in which any other mode within 15 cm⁻¹ of zero counts as 15. The modes are the whole cell's, at the lower cutoff. Structures and charges are r²SCAN's. A metal counts as bonded to O and to H within 2.65 and 2.45 Å for In, 2.6 and 2.35 Å for Sn and 2.5 and 2.25 Å for Zn. A bond to O is broken or made if it passes that by 0.15 Å on both sides. Coordinates are in Å from the O, the vacant site, the H or the middle of two H.", "film's_making": "The film is modelled by 6 cubic and periodic cells of 145 atoms, with no surface and no hydrogen of their own. They're fully oxidised (In at +3, Sn at +4, Zn at +2), so no cation dopes them, and they have no carriers. A learned potential cooled each from a melt, at 30 K/ps from 1,900 to 700 K, at no pressure. Its cations began mixed at random, and cells so small can't show whether they would separate. r²SCAN relaxed the cells to zero pressure, though a cube keeps a shear stress, mostly of 1 to 2 GPa, and aged them: it put a vacancy (neutral, and +2) or a proton at each O, or a hydride beside each metal atom, relaxed, undid that and relaxed again, and kept forms that were over 0.04 eV lower with no O–O or metal–metal bond. A wider search can still find lower ones. A sputtered or ALD film isn't made so, and its structure may differ.", "known_errors": "A random sample of defects was repeated, across some tens of amorphous oxides of In or Sn with various other cations. At the same structures, 55 r²SCAN barriers differed in VASP by 0.04 eV (root mean square; 5% of their mean). Against the RPA at the same structures, 227 barriers differed by 14% of their mean in r²SCAN, 8% in HSE06, 7% in DD-PBE0 and 18% in HISS (root mean squares). On average r²SCAN's were 7% lower, and HISS's 7% higher. The following tests are of the same methods in amorphous In–Ga–Zn oxides, and not in this film. At 34 sites r²SCAN's search was repeated with twice the effort and another seed. Of their 50 lowest barriers, 37 stayed within 0.05 eV. The rest moved by a median of 24%, and three several-fold, mostly as the defect began in another form. At the full cutoff and with opposite finite differences, 12 hops' r²SCAN prefactors moved by 0.08 of a decade (root mean square; 20%), but the harmonic approximation itself wasn't tested. Converged again in cells eight times as large, in r²SCAN at the lower cutoff, 61 barriers moved by 0.10 eV (root mean square; 12% of their mean), and most where the defect rearranges the film widely. Nine more had saddles whose filled level lay over r²SCAN's conduction edge or within 0.3 eV of it, and at least four of those ionised. Even with their electrons kept at the defect, the nine fell by 25% on average (17% in HSE06 at those structures), and two by over 75%.", "lab_check": "Nothing that this method gives for defects in this film has been checked against measurements. Against six measured amorphous oxides with Sn or Mg, HSE06's gaps were on average 31% too narrow, and HISS's and DD-PBE0's 12 and 15% off (root mean squares). What follows is of the same method in oxides of In, Ga and Zn alone. We found no measured barrier or rate that is known to be this defect's, so these values are unchecked. Models of films' anneals and transistors' drift that were built on like calculations have missed their tests against measurements.", "cell": {"atoms": "In30 Sn10 Zn20 O85", "side_Å": 12.29, "film's_density_g/cm³": 6.55}, "site": "cell 5, site 93 (In2Zn2), an O that was chosen at random, apart from its cell's others, but its defect then led to a lower form of the cell, in which it needn't be a typical one", "charges": [{"charge": "+1", "start": {"vacant_O_site_in_the_perfect_film": {"its_metals_(and_how_many_O_each_has)": "Zn at 1.94 Å (5 O), Zn at 2.11 Å (5 O), In at 2.12 Å (6 O), In at 2.16 Å (5 O)", "Bader_charge_e": -1.27, "electron's_potential_energy_over_the_mean_at_O_eV": -0.05}, "hydrogen_is": "H on metal", "hydrogen": [{"nearest_O_Å": 2.566, "its_metals": "Zn at 1.89 Å (4 O), In at 1.96 Å (5 O), In at 2.07 Å (4 O)", "Bader_charge_e": -0.48}]}, "search": "36 relaxations at neighbouring places, 23 NEBs and 30 saddles", "ionising": "It can give electrons to the conduction band, as it becomes a hydroxyl. In r²SCAN the lowest such way found has its top 1.04 eV over the start. That is only an upper bound, and has no rate, since the band lies well over its true edge at this k-point. That way is lower than any hop that was found at this charge, so in r²SCAN it would probably ionise first.", "hops": [{"hop": "from H on metal to a hydroxyl", "saddles_on_the_way": 1, "H_moves_Å": [2.74], "film's_change": {"furthest_move": "O by 0.40 Å"}, "saddle": {"its_unstable_mode_moves_most": "H", "hydrogen": [{"nearest_O_Å": 1.383, "next_O_Å": 2.73, "between_those_O_Å": 3.22, "nearest_O's_metals": "In at 2.10 Å (5 O), Sn at 2.13 Å (6 O), In at 2.54 Å (5 O), Sn at 2.58 Å (6 O)", "its_metals": "In at 1.95 Å (5 O), In at 2.14 Å (4 O)", "Bader_charge_e": -0.08}], "atoms_within_3.5_Å_of_the_moving_H_xyz": "H 0.00 0.00 0.00; O 0.47 -0.92 -0.92; In 0.88 1.58 -0.72; In 0.25 0.47 2.07; In -0.68 -2.48 -0.14; Zn -2.49 0.50 0.60; O -2.12 -1.47 0.90; O 2.02 1.44 1.22; O 0.90 -1.50 2.20; O -0.17 1.41 -2.69; Sn -0.84 -0.48 -3.10; O -1.81 0.73 2.60; O 2.42 0.89 -2.04; Sn 2.29 -1.37 -1.95; O -2.60 2.31 -0.09; O -1.57 -2.18 -2.21", "imaginary_wavenumber_cm⁻¹": 1405}, "end": {"hydrogen_is": "a hydroxyl", "hydrogen": [{"nearest_O_Å": 0.987, "next_O_Å": 1.86, "between_those_O_Å": 2.76, "nearest_O's_metals": "In at 2.16 Å (5 O), Sn at 2.18 Å (6 O), In at 2.43 Å (5 O)", "Bader_charge_e": 0.59}], "trapped_electrons": {"of_the_highest_filled_level": "In with 5 O has 12% (and gains 0.45 e), In with 4 O has 8% (and gains 0.32 e), Zn with 4 O has 4% (and gains 0.09 e)", "closest_of_those_metals": "In–In at 3.01 Å, against 3.12 in the perfect film"}}, "end_over_the_start_eV": {"r²SCAN": 0.32, "HSE06": 0.37, "DD-PBE0": 0.41, "HISS": 0.77, "HSE06, relaxed": 0.33}, "barrier_eV": {"r²SCAN": 1.44, "HSE06": 1.48, "DD-PBE0": 1.5, "HISS": 1.72, "HSE06, relaxed": 1.48}, "barrier's_range_across_methods": {"eV": 0.28, "percent_of_their_mean": 18}, "zero-point_change_eV": -0.06, "rates": {"100 °C": {"prefactor_THz": 1500.0, "log10_of_the_rate_per_second": {"r²SCAN": -4.2, "HSE06": -4.9, "DD-PBE0": -5.1, "HISS": -8.0, "HSE06, relaxed": -4.8}, "range_in_decades": 3.8, "H's_rate_over_D's": 5.0}, "250 °C": {"prefactor_THz": 390.0, "log10_of_the_rate_per_second": {"r²SCAN": 0.7, "HSE06": 0.3, "DD-PBE0": 0.1, "HISS": -1.9, "HSE06, relaxed": 0.4}, "range_in_decades": 2.7, "H's_rate_over_D's": 2.2}, "400 °C": {"prefactor_THz": 260.0, "log10_of_the_rate_per_second": {"r²SCAN": 3.7, "HSE06": 3.3, "DD-PBE0": 3.2, "HISS": 1.6, "HSE06, relaxed": 3.3}, "range_in_decades": 2.1, "H's_rate_over_D's": 1.8}}, "notes": ["At the end, in r²SCAN, the highest filled level lies over the conduction edge or within 0.3 eV of it, so in a larger cell the band may take its electrons."]}, {"hop": "from H on metal to a hydroxyl", "saddles_on_the_way": 1, "H_moves_Å": [3.4], "film's_change": {"furthest_move": "In by 0.21 Å"}, "saddle": {"its_unstable_mode_moves_most": "H", "hydrogen": [{"nearest_O_Å": 1.506, "its_metals": "In at 1.87 Å (4 O)", "Bader_charge_e": -0.03}], "atoms_within_3.5_Å_of_the_moving_H_xyz": "H 0.00 0.00 0.00; O -0.02 -0.17 -1.50; In 1.24 -0.29 1.36; Sn -0.51 -2.20 -1.21; O -1.22 2.30 0.07; O -2.28 -1.44 -0.51; In 2.10 0.28 -1.75; Zn -0.59 1.90 1.94; In -2.73 0.70 -0.16; O 2.77 -0.84 -0.06; O 0.97 -2.53 1.19; O 1.46 1.81 1.96; O 1.97 2.20 -0.83; O -2.35 0.78 2.03; Zn -0.82 1.29 -2.86; Zn 0.25 3.14 -0.86", "imaginary_wavenumber_cm⁻¹": 1048}, "end": {"hydrogen_is": "a hydroxyl", "hydrogen": [{"nearest_O_Å": 0.975, "next_O_Å": 2.09, "between_those_O_Å": 2.99, "nearest_O's_metals": "Sn at 2.15 Å (6 O), In at 2.25 Å (5 O), In at 2.42 Å (5 O)", "Bader_charge_e": 0.59}], "trapped_electrons": {"of_the_highest_filled_level": "In with 5 O has 10% (and gains 0.39 e), In with 4 O has 8% (and gains 0.31 e)", "closest_of_those_metals": "In–In at 2.98 Å, against 3.12 in the perfect film"}}, "end_over_the_start_eV": {"r²SCAN": 0.1, "HSE06": 0.19, "DD-PBE0": 0.25, "HISS": 0.63, "HSE06, relaxed": 0.15}, "barrier_eV": {"r²SCAN": 1.53, "HSE06": 1.6, "DD-PBE0": 1.61, "HISS": 1.82, "HSE06, relaxed": 1.58}, "barrier's_range_across_methods": {"eV": 0.29, "percent_of_their_mean": 18}, "zero-point_change_eV": -0.07, "rates": {"100 °C": {"prefactor_THz": 480.0, "log10_of_the_rate_per_second": {"r²SCAN": -6.0, "HSE06": -6.9, "DD-PBE0": -7.1, "HISS": -9.9, "HSE06, relaxed": -6.7}, "range_in_decades": 3.9, "H's_rate_over_D's": 2.6}, "250 °C": {"prefactor_THz": 240.0, "log10_of_the_rate_per_second": {"r²SCAN": -0.4, "HSE06": -1.0, "DD-PBE0": -1.1, "HISS": -3.2, "HSE06, relaxed": -0.9}, "range_in_decades": 2.8, "H's_rate_over_D's": 1.8}, "400 °C": {"prefactor_THz": 180.0, "log10_of_the_rate_per_second": {"r²SCAN": 2.8, "HSE06": 2.3, "DD-PBE0": 2.2, "HISS": 0.6, "HSE06, relaxed": 2.4}, "range_in_decades": 2.2, "H's_rate_over_D's": 1.6}}, "notes": ["At the end, in r²SCAN and HSE06, the highest filled level lies over the conduction edge or within 0.3 eV of it, so in a larger cell the band may take its electrons."]}, {"hop": "from H on metal to a hydroxyl", "saddles_on_the_way": 1, "H_moves_Å": [3.55], "film's_change": {"furthest_move": "O by 0.33 Å"}, "saddle": {"its_unstable_mode_moves_most": "H", "hydrogen": [{"nearest_O_Å": 1.48, "its_metals": "Zn at 1.75 Å (3 O), In at 2.14 Å (4 O), In at 2.42 Å (5 O)", "Bader_charge_e": -0.11}], "atoms_within_3.5_Å_of_the_moving_H_xyz": "H 0.00 0.00 0.00; O -0.69 -1.27 0.34; Zn -1.25 1.23 0.08; In 1.39 0.72 1.47; In 0.74 -2.14 -0.86; O -0.64 1.14 2.07; O 1.88 -0.55 -1.63; O -2.82 0.22 -0.57; O 2.13 -1.20 1.55; In 2.13 1.59 -1.40; Sn -2.74 -1.72 0.25; Zn -1.40 -0.48 2.95; O -0.25 -1.85 -2.87; O -1.52 3.00 -0.70", "imaginary_wavenumber_cm⁻¹": 1358}, "end": {"hydrogen_is": "a hydroxyl", "hydrogen": [{"nearest_O_Å": 0.976, "next_O_Å": 2.1, "between_those_O_Å": 3.06, "nearest_O's_metals": "In at 2.11 Å (5 O), Sn at 2.17 Å (6 O)", "Bader_charge_e": 0.57}], "trapped_electrons": {"of_the_highest_filled_level": "In with 4 O has 9% (and gains 0.34 e), In with 5 O has 9% (and gains 0.32 e), Zn with 3 O has 5% (and gains 0.14 e)", "closest_of_those_metals": "In–In at 3.03 Å, against 3.12 in the perfect film"}}, "end_over_the_start_eV": {"r²SCAN": 0.09, "HSE06": 0.16, "DD-PBE0": 0.22, "HISS": 0.59, "HSE06, relaxed": 0.1}, "barrier_eV": {"r²SCAN": 1.6, "HSE06": 1.7, "DD-PBE0": 1.72, "HISS": 1.97, "HSE06, relaxed": 1.69}, "barrier's_range_across_methods": {"eV": 0.37, "percent_of_their_mean": 21}, "zero-point_change_eV": -0.05, "rates": {"100 °C": {"prefactor_THz": 480.0, "log10_of_the_rate_per_second": {"r²SCAN": -6.9, "HSE06": -8.3, "DD-PBE0": -8.5, "HISS": -11.9, "HSE06, relaxed": -8.1}, "range_in_decades": 5.0, "H's_rate_over_D's": 4.2}, "250 °C": {"prefactor_THz": 150.0, "log10_of_the_rate_per_second": {"r²SCAN": -1.2, "HSE06": -2.2, "DD-PBE0": -2.4, "HISS": -4.8, "HSE06, relaxed": -2.1}, "range_in_decades": 3.6, "H's_rate_over_D's": 2.1}, "400 °C": {"prefactor_THz": 100.0, "log10_of_the_rate_per_second": {"r²SCAN": 2.1, "HSE06": 1.3, "DD-PBE0": 1.1, "HISS": -0.7, "HSE06, relaxed": 1.4}, "range_in_decades": 2.8, "H's_rate_over_D's": 1.8}}, "notes": ["At the end, in r²SCAN and HSE06, the highest filled level lies over the conduction edge or within 0.3 eV of it, so in a larger cell the band may take its electrons."]}]}], "note_on_the_runs": "A run of rough relaxations has up to four, with the time of all and the steps of the longest.", "run_times": ["rough r²SCAN relaxations of a search, in our DFT code, 21 runs (145 atoms): 357 to 2,379 s each on 4 vCPUs (AMD EPYC, Intel Xeon).", "rough r²SCAN bands, with their saddles and descents, in our DFT code, 50 runs (145 atoms): 133 to 5,391 s each on 4 vCPUs (AMD EPYC, Intel Xeon).", "r²SCAN saddle search and single point, in our DFT code, 4 runs (145 atoms): 208 to 465 s each on 8 vCPUs (AMD EPYC, Intel Xeon).", "single points in HSE06, DD-PBE0, HISS, with the search for lower states, in our DFT code, 6 runs (145 atoms): 36 to 120 s each on one H100.", "HSE06 saddle search and single point, in our DFT code, 3 runs (145 atoms): 27 to 33 s each on one H100.", "r²SCAN relaxation and single point, in our DFT code, 3 runs (145 atoms): 282 to 305 s each on 8 vCPUs (AMD EPYC, Intel Xeon).", "HSE06 relaxation and single point, in our DFT code, 3 runs (145 atoms): 23 to 28 s each on one H100.", "the whole cell's rough r²SCAN force constants, by finite differences, in our DFT code, 4 runs (145 atoms): 124 to 155 s each on one H100."]}